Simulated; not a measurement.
{"property": "nucleation of a metal on a surface: a small cluster, flat against heaped", "metal": "Ir", "atoms": 5, "substrate": "Ta(110)", "series": ["Ir clusters on Ta(110), by the number of atoms", "Clusters of 5 atoms on Ta(110), by the metal", "Clusters of 5 Ir atoms, by the substrate"], "slab": "The slab was cut from the bulk crystal, and its lowest 48 atoms are held. Its cell has 96 atoms.", "method": "Plane-wave PAW DFT, with a dipole correction, a 3×3 k-mesh and 0.15 eV of Gaussian smearing, from which the energies are extrapolated to none. r²SCAN+rVV10 (cutoff 570 eV) chose the structures. RPBE (420 eV) and PBEsol (420 eV) relaxed those again wherever they give a value, with no wider search. Each of these has its own lattice constant. In the DFT code each final energy had a search for lower electronic states with collinear spins, which doesn't try every magnetic order. There is no spin–orbit, zero-point or thermal term, and no vibrations were calculated. The free atom is in each method's lowest state, which needn't be the real atom's.", "search": "The learned potentials PET-MAD-S v1.6.0 and PET-OMat-S v1.0.0 (with D3) relaxed 216 random, grown and altered starts, and any that split or came within 4.3 Å of its periodic image was dropped. r²SCAN+rVV10 at 450 eV on a 2×2 k-mesh shifted off Γ began to relax 11 of their low structures, and went on with 3, of which 1 had the full settings. A potential also chose some of the relaxations' steps, but every structure here ends on DFT's own forces (at most 0.06 eV/Å, or 0.08 in the other relaxed methods).", "definitions": "A cluster is heaped if an atom sits on top of others, or stands over 1.2 Å above one and clearly further from the slab, so an upright one counts. Any other is called flat, and can be tilted, puckered or even three-dimensional. Either may be a saddle. One under which a bond of the slab has parted counts apart, as reacted. Reactions, alloying and defects weren't searched for. But for their difference, the energies are of the lower of flat and heaped, and a positive binding is a gain.", "known_errors": "This method missed our own marks against measurements. In r²SCAN+rVV10, dimers' binding on metals had a median error of 47% (0.09 eV; always guessing the measured median gives 34%), too strong in 6 of 14, with the right sign in 10 of 11 changes over 0.1 eV. Lone atoms' binding, nearly all on metals, had a median error of 26% (0.53 eV; always guessing the measured median gives 15%), too strong in 21 of 26, with the right sign in 48 of 62 changes over 0.1 eV. Whether the flat cluster of six is the lower gave the observed wetting in 50 of 59 pairs, and wrongly said 'wets' in 9 and 'does not wet' in 0, while guessing that metals alone are wetted gets 50. No nitride, silica or passivated face was among these. A search of twice the effort from another seed, on 25 random pairs of this sort, ended over 0.1 eV lower for 8 of 129 structures and as much higher for 1 (by at most 1.2 eV, or 11% of that one's binding against free atoms). It found 6 forms that the first hadn't, and missed 3. With a denser mesh (and a metal one layer thicker) or a wider sheet, the binding per atom of 12 clusters of four against free atoms moved by at most 0.09 eV (2%). Heaped less flat moved by at most 0.11 eV (10% of its mean size), but for one case whose new search missed the lowest heap, by 2.0 eV.", "energies_eV": {"binding per atom, against lone adatoms": {"r²SCAN+rVV10": -0.13, "RPBE": -0.17, "PBEsol": -0.06}, "binding of the last atom, against a lone adatom": {"r²SCAN+rVV10": -0.12, "RPBE": -0.16, "PBEsol": -0.03}, "energy per atom over the bulk metal": {"r²SCAN+rVV10": -0.72, "RPBE": -0.91, "PBEsol": -0.52}, "binding per atom, against free atoms": {"r²SCAN+rVV10": 8.3, "RPBE": 7.44, "PBEsol": 8.89}, "binding against two clusters, of 3 and 2 atoms": {"r²SCAN+rVV10": 0.17, "PBEsol": 0.29}}, "agreement_on_the_sign": {"binding per atom, against lone adatoms": "all 3 methods agree"}, "forms_not_found": {"heaped": "Of the heaped structures that r²SCAN+rVV10 followed, 1 became flat."}, "structures_in_r²SCAN+rVV10": {"surface_cell_ang": [[11.41, -8.07], [7.61, 10.76]], "flat": {"shape": "a line", "raised_atoms": 0, "distances_between_neighbours_ang": [2.79, 2.79, 2.87, 2.87], "each_atom's_nearest_in_the_slab_ang": ["Ta 2.46, Ta 2.47", "Ta 2.45, Ta 2.49", "Ta 2.47, Ta 2.47", "Ta 2.45, Ta 2.49", "Ta 2.45, Ta 2.47"], "heights_over_the_clean_slab's_highest_atom_but_H_ang": [1.81, 1.85, 1.86, 1.85, 1.81], "largest_move_of_a_slab_atom_but_H_ang": 0.13, "bader_charge_e": -5.0, "atoms'_Hirshfeld_moments_muB": [0.0, 0.0, 0.0, 0.0, 0.0], "moment_of_the_cell_muB": 0.0, "work_function_eV": 4.63, "binding_within_the_cluster_lifted_off_and_frozen_eV": 8.72, "binding_of_that_frozen_cluster_to_the_slab_eV": 32.76, "distance_to_its_periodic_image_ang": 8.1, "atoms_from_its_middle_ang": ["Ir 5.66 0.07 -0.03", "Ir 2.79 0.01 0.01", "Ir 0.00 0.00 0.02", "Ir -2.79 -0.01 0.01", "Ir -5.66 -0.06 -0.02"], "nearest_slab_atoms_ang": ["Ta -4.76 1.38 -1.79", "Ta -1.89 1.40 -1.78", "Ta 1.88 -1.39 -1.78", "Ta 4.75 -1.38 -1.79", "Ta 6.70 1.39 -1.83", "Ta -6.71 -1.38 -1.82", "Ta 0.97 1.39 -1.77", "Ta -0.98 -1.39 -1.77", "Ta 3.84 1.39 -1.78", "Ta -3.85 -1.38 -1.78", "Ta 7.59 -1.31 -1.71", "Ta -7.60 1.32 -1.71"]}}, "lone_adatom": {"binding_against_the_free_atom_eV": {"r²SCAN+rVV10": 8.43, "RPBE": 7.61, "PBEsol": 8.95}, "in_r²SCAN+rVV10": {"each_atom's_nearest_in_the_slab_ang": ["Ta 2.45, Ta 2.45, Ta 2.81, Ta 2.81"], "heights_over_the_clean_slab's_highest_atom_but_H_ang": [1.72], "largest_move_of_a_slab_atom_but_H_ang": 0.11, "bader_charge_e": -1.21, "atoms'_Hirshfeld_moments_muB": [0.0], "moment_of_the_cell_muB": 0.0, "work_function_eV": 4.85}}, "free_atom's_unpaired_electrons": {"r²SCAN+rVV10": 3.0, "RPBE": 3.0, "PBEsol": 3.0}, "bulk_metal_cohesive_energy_eV": {"r²SCAN+rVV10": 7.58, "RPBE": 6.53, "PBEsol": 8.38}, "clean_slab_in_r²SCAN+rVV10": {"work_function_eV": 4.99}, "other_runs": "Those of the lone adatom, the clean slab and the other references are in this pair's record of two atoms, and each smaller cluster's in its own.", "run_times": ["search for a cluster's structures on the learned potential PET-MAD-S v1.6.0 (101 atoms): 772 s on 8 vCPUs (AMD EPYC).", "search for a cluster's structures on the learned potential PET-OMat-S v1.0.0 (101 atoms): 656 s on 8 vCPUs (AMD EPYC).", "relaxation of a cluster on the slab, with no result as it ran out of memory, 11 runs: 734 to 2,186 s each on 16 vCPUs (AMD EPYC, Intel Xeon).", "r²SCAN+rVV10 points of a first look at a cluster (first steps chosen on PET-MAD-S v1.6.0, corrected to them), in the DFT code, 6 runs (101 atoms): 373 to 1,094 s each on 32 vCPUs (AMD EPYC, Intel Xeon).", "r²SCAN+rVV10 points of a first look at a cluster (first steps chosen on PET-OMat-S v1.0.0, corrected to them), in the DFT code, 5 runs (101 atoms): 505 to 812 s each on 32 vCPUs (AMD EPYC, Intel Xeon).", "r²SCAN+rVV10 points that relax a cluster (first steps chosen on PET-OMat-S v1.0.0, corrected to them), in the DFT code, 2 runs (101 atoms): 333 to 536 s each on 8 vCPUs (Intel Xeon).", "r²SCAN+rVV10 points that relax a cluster (first steps chosen on PET-MAD-S v1.6.0, corrected to them), in the DFT code (101 atoms): 880 s on 8 vCPUs (AMD EPYC).", "r²SCAN+rVV10 points that relax a cluster, with the search for lower states (first steps chosen on PET-OMat-S v1.0.0, corrected to them), in the DFT code (101 atoms): 1,491 s on 32 vCPUs (AMD EPYC).", "RPBE points that relax a cluster, with the search for lower states (first steps chosen on PET-OMat-S v1.0.0, corrected to them), in the DFT code (101 atoms): 594 s on 32 vCPUs (AMD EPYC).", "PBEsol points that relax a cluster, with the search for lower states (first steps chosen on PET-OMat-S v1.0.0, corrected to them), in the DFT code (101 atoms): 283 s on 32 vCPUs (AMD EPYC).", "r²SCAN+rVV10 single points of a cluster lifted off its slab, with the search for lower states, in the DFT code (5 atoms): 1,181 s on 8 vCPUs (Intel Xeon)."]}